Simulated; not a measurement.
{"material": "R-3m NaRhO₂(0001) on Pbcm TlF(001)", "family": "junctions of semiconductors and insulators", "design": {"substrate": "TlF", "film": "NaRhO2", "fit": 1}, "method": "One abrupt interface between two stoichiometric slabs in vacuum, at 0 K, with the film strained to the substrate. Indices are on the axes of each space group's standard setting. Each crystal was relaxed beforehand in r²SCAN+rVV10 in VASP. The learned potential PET-MAD ranked its faces and endings, and with D3 chose the arrangement, and but for magnetic metals and some other magnets set the film's thinning and inner displacements and each slab's far face, which DFT holds as they are. r²SCAN+rVV10 in our DFT code (PAW, 480 eV, dipole correction) relaxed up to 6 Å on each side of the interface, and the same atoms of each slab alone, for up to three pairs of endings. The values are those of the pair with the highest work of separation less the cost of its two cuts, which is the potential's less what the bare slabs gain in DFT. Band edges are those of the unstrained bulk crystals in HSE06, plus any spin–orbit shift from r²SCAN in VASP, lined up by the atoms' potentials in each slab's middle, and followed to the interface along any field there.", "check_against_measurements": {"summary": "The valence offsets were compared with published measurements on 103 pairs, whatever face was measured, and the conduction offsets on 40, many of them derived from measured gaps. They were 0.91 and 0.93 eV off (root mean square). Half of the valence offsets were within 0.38 eV, but 19 missed by over 1 eV, and the worst by 3.9 eV. Sorted afterwards, those with a face that is said to be made neutral by a partly filled plane, or with a warning of a field, did no better than predicting no change, and those with a gap of over 6 eV were about 1.2 eV off. The work and the dipole are unchecked. About a fifth of the library was added after this comparison: most of its magnets, ordered alloys and semimetals, every crystal of over 24 atoms, and those with Pr, Nd or a noble gas.", "properties": {"valence offset": {"bar": "missed, with a mean error in a change of 0.92 eV, against a bar of 0.35 and 1.76 for predicting no change", "least_change_taken_as_resolved": "0.95 eV"}, "conduction offset": {"bar": "missed, with a mean error in a change of 0.70 eV, against a bar of 0.35 and 1.42 for predicting no change", "least_change_taken_as_resolved": "0.95 eV"}}}, "known_limit": "Our DFT code often warns that a k-mesh, which is shifted off Γ, lacks the crystal's symmetry. For 107 bulk crystals with that warning, the HSE06 gaps were within 0.1 eV of VASP's. Its effect on the slabs is untested.", "warnings": ["Nothing tests how far the two crystals would react in time, or whether this interface could be grown. Other faces, endings or oxygen contents can give very different values."], "caution": "Some of these results are doubtful; see the notes after them.", "substrate": {"formula": "TlF", "space_group": "Pbcm", "lattice_lengths_A": [6.046, 5.356, 5.044], "face": "(001)", "cells_in_the_ending": 1, "outer_planes_before_relaxing": "Tl₂F₂, Tl₂F₂ at 2.5 Å", "on_the_relaxed_bare_face": "each element's outermost atom lies at a depth of 0.0 Å for Tl and 0.1 Å for F", "hse06_gap_eV": 3.49, "r2scan_rvv10_gap_without_spin_orbit_coupling_eV": 3.12, "spin_orbit_coupling_included": true, "bare_ionisation_energy_eV": 6.34, "bare_electron_affinity_eV": 2.85}, "film": {"formula": "NaRhO2", "space_group": "R-3m", "lattice_lengths_A": [3.111, 3.111, 15.156], "face": "(0001)", "cells_in_the_ending": 2, "outer_planes_before_relaxing": "Na, O₂ at 1.5 Å, Rh₂ at 2.5 Å", "on_the_relaxed_bare_face": "each element's outermost atom lies at a depth of 0.0 Å for Na, 1.3 Å for O and 2.3 Å for Rh", "note": "The lattice lengths are the unstrained crystal's, and the bare levels the strained film's.", "hse06_gap_eV": 3.25, "r2scan_rvv10_gap_without_spin_orbit_coupling_eV": 1.73, "spin_orbit_coupling_included": true, "bare_ionisation_energy_eV": 3.17, "bare_electron_affinity_eV": -0.07}, "fit": "4 cells of NaRhO₂(0001) on 1 of TlF(001), with [1-100] along [010], in 32.4 Å² and 96 atoms; the film is strained by −0.6% and −2.8% in the plane and +2.1% along its normal", "values": {"valence_offset_eV": 1.35, "conduction_offset_eV": 1.1, "work_of_separation_J_per_m2": 1.02, "shortest_distance_across_A": 2.16, "interface_dipole_eV": -1.82, "alignment": "staggered (type II), with the lower conduction edge in TlF and the higher valence edge in NaRhO₂"}, "standard_errors": {}, "definitions": {"valence_offset_eV": "The film's valence edge less the substrate's.", "conduction_offset_eV": "The film's conduction edge less the substrate's.", "work_of_separation_J_per_m2": "The energy to part the interface into two relaxed slabs, with the film still strained.", "shortest_distance_across_A": "The shortest distance between an atom of the substrate and one of the film.", "interface_dipole_eV": "How far joining raises the film's levels against the substrate's, from where a common vacuum level puts them."}, "search": ["the learned potential PET-MAD, with D3's dispersion, relaxed 32 placings, and has a work of separation of 1.12 J/m² for this one", "TlF ends, before relaxing and in one cell of its face, in Tl₂F₂, Tl₂F₂ at 2.5 Å", "NaRhO₂(0001) is made neutral by a partly filled outer plane, and ends, before relaxing and in 2 cells of its face, in Na, O₂ at 1.5 Å, Rh₂ at 2.5 Å"], "other_endings": [], "bonding": "shortest distance across 2.16 Å (Na–F, the film's atom first); contacts within 1.17 times their covalent radii and 0.7 Å of both atoms' shortest: Na–F 12.4 per nm² at 2.16–2.18 Å", "structure": {"cell_A": [[5.356, 0.0, 0.0], [0.0, 6.046, 0.0], [0.0, 0.0, 53.76]], "symbols": "Tl Tl F F Tl Tl F F Tl Tl F F Tl Tl F F Tl Tl F F Tl Tl F F Tl Tl F F Tl Tl F F Na O O Rh Rh O O Na Na O O Rh Rh O O Na Na O O Rh Rh O O Na Na O O Rh Rh O O Na Na O O Rh Rh O O Na Na O O Rh Rh O O Na Na O O Rh Rh O O Na Na O O Rh Rh O O Na", "substrate_atoms": 32, "positions_from_the_learned_potential_A": [[2.67, 4.52, 7.02], [5.35, 1.53, 7.01], [0.24, 3.91, 7.13], [2.93, 2.14, 7.13], [2.6, 1.45, 9.58], [5.27, 4.59, 9.59], [5.07, 2.13, 9.52], [2.39, 3.91, 9.53], [2.75, 4.61, 12.14], [0.07, 1.44, 12.14], [0.34, 3.86, 12.14], [3.01, 2.19, 12.14], [2.61, 1.44, 14.66], [5.29, 4.61, 14.66], [5.02, 2.19, 14.66], [2.34, 3.86, 14.66], [2.75, 4.61, 17.18], [0.07, 1.44, 17.18], [0.34, 3.86, 17.18], [3.01, 2.19, 17.18], [2.61, 1.44, 19.7], [5.29, 4.61, 19.7], [5.02, 2.19, 19.7], [2.34, 3.86, 19.7], [2.98, 4.52, 22.51], [5.23, 1.42, 22.15], [5.33, 3.81, 22.18], [2.77, 2.1, 22.43], [2.04, 1.15, 24.58], [1.63, 4.11, 25.97], [4.42, 1.02, 24.86], [3.86, 4.04, 25.04], [0.06, 1.03, 46.75], [1.78, 1.03, 45.39], [4.48, 5.56, 45.43], [3.56, 1.03, 44.38], [0.89, 5.57, 44.34], [5.32, 1.03, 43.28], [2.67, 5.56, 43.3], [4.44, 5.56, 41.79], [1.76, 1.03, 41.8], [0.86, 5.56, 40.29], [3.54, 1.03, 40.29], [2.63, 5.56, 39.23], [5.31, 1.03, 39.23], [4.41, 5.56, 38.17], [1.73, 1.03, 38.17], [3.53, 1.03, 36.65], [0.85, 5.56, 36.65], [5.32, 1.03, 35.14], [2.65, 5.56, 35.14], [1.74, 1.03, 34.07], [4.42, 5.56, 34.07], [3.52, 1.03, 33.01], [0.84, 5.56, 33.01], [2.61, 5.57, 31.51], [5.3, 1.03, 31.52], [4.39, 5.58, 30.03], [1.71, 1.03, 30.02], [0.81, 5.57, 28.96], [3.48, 1.03, 28.94], [2.57, 5.54, 27.89], [5.26, 1.03, 27.93], [4.39, 5.62, 26.45], [0.06, 4.05, 46.75], [1.78, 4.05, 45.39], [4.48, 2.54, 45.43], [3.56, 4.05, 44.38], [0.89, 2.54, 44.34], [5.32, 4.05, 43.28], [2.67, 2.54, 43.3], [4.44, 2.54, 41.79], [1.76, 4.05, 41.8], [0.86, 2.54, 40.29], [3.54, 4.05, 40.29], [2.63, 2.54, 39.23], [5.31, 4.05, 39.23], [4.41, 2.54, 38.17], [1.73, 4.05, 38.17], [3.53, 4.05, 36.65], [0.85, 2.54, 36.65], [5.32, 4.05, 35.14], [2.65, 2.54, 35.14], [1.74, 4.05, 34.07], [4.42, 2.54, 34.07], [3.52, 4.05, 33.01], [0.84, 2.54, 33.01], [2.61, 2.54, 31.52], [5.29, 4.05, 31.51], [4.39, 2.53, 30.02], [1.71, 4.05, 30.04], [0.81, 2.54, 28.96], [3.48, 4.06, 28.97], [2.58, 2.57, 27.88], [5.24, 4.06, 27.93], [4.43, 2.49, 26.45]], "relaxed_positions_A": [[2.67, 4.52, 7.02], [5.35, 1.53, 7.01], [0.24, 3.91, 7.13], [2.93, 2.14, 7.13], [2.6, 1.45, 9.58], [5.27, 4.59, 9.59], [5.07, 2.13, 9.52], [2.39, 3.91, 9.53], [2.75, 4.61, 12.14], [0.07, 1.44, 12.14], [0.34, 3.86, 12.14], [3.01, 2.19, 12.14], [2.61, 1.44, 14.66], [5.29, 4.61, 14.66], [5.02, 2.19, 14.66], [2.34, 3.86, 14.66], [2.75, 4.61, 17.18], [0.07, 1.44, 17.18], [0.34, 3.86, 17.18], [3.01, 2.19, 17.18], [2.61, 1.44, 19.7], [5.29, 4.61, 19.7], [5.02, 2.19, 19.7], [2.34, 3.86, 19.7], [3.0, 4.53, 22.54], [5.23, 1.41, 22.15], [5.32, 3.8, 22.18], [2.77, 2.12, 22.42], [2.03, 1.18, 24.58], [1.64, 4.12, 25.99], [4.41, 1.03, 24.82], [3.87, 4.03, 25.01], [0.06, 1.03, 46.77], [1.78, 1.03, 45.41], [4.49, 5.57, 45.46], [3.56, 1.03, 44.41], [0.89, 5.57, 44.36], [5.32, 1.03, 43.3], [2.68, 5.57, 43.32], [4.44, 5.57, 41.82], [1.76, 1.03, 41.82], [0.86, 5.57, 40.32], [3.54, 1.03, 40.32], [2.64, 5.57, 39.25], [5.31, 1.03, 39.25], [4.41, 5.57, 38.19], [1.73, 1.03, 38.19], [3.53, 1.03, 36.67], [0.85, 5.57, 36.67], [5.32, 1.03, 35.16], [2.65, 5.57, 35.16], [1.74, 1.03, 34.1], [4.42, 5.57, 34.1], [3.52, 1.03, 33.03], [0.84, 5.57, 33.03], [2.61, 5.57, 31.52], [5.3, 1.03, 31.52], [4.39, 5.58, 30.0], [1.72, 1.03, 29.99], [0.81, 5.57, 28.94], [3.48, 1.03, 28.92], [2.57, 5.54, 27.87], [5.27, 1.03, 27.91], [4.41, 5.62, 26.41], [0.06, 4.06, 46.77], [1.78, 4.06, 45.41], [4.49, 2.54, 45.46], [3.56, 4.06, 44.41], [0.89, 2.55, 44.36], [5.32, 4.06, 43.3], [2.68, 2.55, 43.32], [4.44, 2.54, 41.82], [1.76, 4.06, 41.82], [0.86, 2.55, 40.32], [3.54, 4.06, 40.32], [2.64, 2.54, 39.25], [5.31, 4.06, 39.25], [4.41, 2.54, 38.19], [1.73, 4.06, 38.19], [3.53, 4.06, 36.67], [0.85, 2.54, 36.67], [5.32, 4.06, 35.16], [2.65, 2.55, 35.16], [1.74, 4.06, 34.1], [4.42, 2.54, 34.1], [3.52, 4.06, 33.03], [0.84, 2.54, 33.03], [2.61, 2.54, 31.52], [5.29, 4.06, 31.51], [4.39, 2.53, 30.0], [1.71, 4.06, 30.01], [0.81, 2.54, 28.94], [3.48, 4.06, 28.95], [2.57, 2.57, 27.87], [5.25, 4.06, 27.91], [4.43, 2.49, 26.42]], "largest_force_eV_per_A": 0.039}, "notes_on_the_results": {"warnings": ["Alone, the slab of NaRhO₂ has states deep in its gap, as a face that isn't fully reconstructed does. Its bare levels, the dipole and the work may therefore be far from a real surface's, and so may the line-up where the crystals hardly bond.", "The joined cell has rearranged, moving an atom of Tl in TlF by 2.2 Å, and another search could end elsewhere.", "The crystals have begun to react or mix, and the values include that. These atoms have lost at least half of their shortest bonds to their own crystal, and are bonded to the other: 1 Tl of TlF (from F to Na)."]}, "run_times": ["structure search with the learned potential PET-MAD and D3 (96 atoms): 226 s on 16 vCPUs (AMD EPYC).", "r²SCAN+rVV10 potentials and edges of a bulk crystal in our DFT code, 2 runs (4 to 8 atoms): 4 s each on 16 vCPUs (AMD EPYC).", "HSE06 band edges of a bulk crystal in our DFT code, 2 runs (4 to 8 atoms): 7 to 8 s each on 16 vCPUs (AMD EPYC).", "r²SCAN+rVV10 relaxation of a slab in our DFT code, 2 runs (64 to 96 atoms): 320 to 1,666 s each on 16 vCPUs (AMD EPYC).", "r²SCAN+rVV10 single point of a slab in our DFT code, 2 runs (64 to 96 atoms): 271 to 760 s each on 16 vCPUs (Intel Xeon).", "r²SCAN+rVV10 relaxation of a slab in our DFT code (32 atoms): 18 s on 16 vCPUs (AMD EPYC).", "r²SCAN+rVV10 single point of a slab in our DFT code (32 atoms): 22 s on 16 vCPUs (Intel Xeon)."]}